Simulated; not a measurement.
{"formula": "YP7", "space_group": "P2_1/c", "property": "Bader charges", "method": {"name": "r²SCAN, with Bader's analysis of the density", "program": "our DFT code", "known_error": "In our tests on over 100 crystals, our DFT code's and VASP's mean charges of an element differed by 0.01 e in the median, and by about 0.3 e at most, in perchlorates, where our DFT code's match a calculation with all the electrons."}, "notes": ["Sites are numbered by element in the order of the structure's list, and are given only where an element's atoms differ by 0.05 e or more.", "A Bader charge is not an oxidation state: in a salt it's usually smaller, and in an alloy it also counts how the atoms share the space.", "Our own script averages the atoms' charges, and gives any maximum of the density on a bond between two like atoms of a non-metal or metalloid to those atoms."], "values": {"mean_charges_e": {"Y": 1.91, "P": -0.27}, "charges_of_unlike_sites_e": {"P1": -0.17, "P2": -0.41, "P3": -0.15, "P4": -0.45, "P5": -0.15, "P6": -0.4, "P7": -0.17}, "mean_basin_volumes_Å3": {"Y": 15.9, "P": 19.7}}, "structure": {"cell": {"a": 6.787, "b": 11.562, "c": 10.046, "beta": 128.75}, "sites": [["Y", "4e", 0.1107, 0.152, 0.2166], ["P", "4e", 0.1653, 0.0131, 0.5052], ["P", "4e", 0.2545, 0.5969, 0.6713], ["P", "4e", 0.2834, 0.72, 0.2503], ["P", "4e", 0.3064, 0.1905, 0.0282], ["P", "4e", 0.3068, 0.0321, 0.9092], ["P", "4e", 0.3066, 0.6619, 0.0494], ["P", "4e", 0.361, 0.1155, 0.738]], "relaxed_in": "r²SCAN", "starting_structure": "a guess, made by putting other elements into another crystal's structure, and relaxing or resizing it with learned potentials"}, "ground_state": {"method": "r²SCAN", "program": "our DFT code", "energy_above_hull_meV_per_atom": 49, "magnetic_order": "none"}, "notes_on_the_results": {"notes": ["The remaining notes are on the crystal's structure and ground state.", "At its size, the gap in r²SCAN is typically 20 to 40% too narrow, by our tests, and can be under half the real one."]}, "run_times": {"this_property": ["Our DFT code, r²SCAN single point with Bader charges (32 atoms, 72 k-points): 22 s on 16 vCPUs (AMD EPYC)."]}}